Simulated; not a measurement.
{"property": "nucleation of a metal on a surface: a small cluster, flat against heaped", "metal": "Bi", "atoms": 4, "substrate": "bare monoclinic HfO₂(-111)", "series": ["Bi clusters on bare monoclinic HfO₂(-111), by the number of atoms", "Clusters of 4 atoms on bare monoclinic HfO₂(-111), by the metal", "Clusters of 4 Bi atoms, by the substrate"], "slab": "The slab was cut from the bulk crystal, with 3 trilayers, of which the lowest is held. Its back is bare and relaxed. Its cell has 108 atoms.", "method": "Plane-wave PAW DFT, with a dipole correction, a 2×2 k-mesh and 0.03 eV of Gaussian smearing, from which the energies are extrapolated to none. r²SCAN+rVV10 (cutoff 570 eV) chose the structures. PBEsol (510 eV) and rev-vdW-DF2 (510 eV) relaxed those again wherever they give a value, with no wider search. All are on r²SCAN+rVV10's lattice. HSE06+D3(BJ) (510 eV) gives single points on r²SCAN+rVV10's structures. In the DFT code each final energy had a search for lower electronic states with collinear spins, which doesn't try every magnetic order. There is no spin–orbit, zero-point or thermal term, and no vibrations were calculated. The free atom is in each method's lowest state, which needn't be the real atom's.", "search": "The learned potentials PET-MAD-S v1.6.0 and PET-OMat-S v1.0.0 (with D3) and a third one relaxed 450 random, grown and altered starts, and any that split or came within 4.3 Å of its periodic image was dropped. r²SCAN+rVV10 at 450 eV on a 1×1 k-mesh shifted off Γ began to relax 18 of their low structures, and went on with 8, of which 4 had the full settings. A potential also chose some of the relaxations' steps, but every structure here ends on DFT's own forces (at most 0.06 eV/Å, or 0.08 in the other relaxed methods). In PBEsol the lone adatom is a lower one, at another site or spin than the one that is printed, from a separate search for its diffusion in the same cell. The clusters had no such search, so that is left out of the agreement on the binding's sign.", "definitions": "A cluster is heaped if an atom sits on top of others, or stands over 1.2 Å above one and clearly further from the slab, so an upright one counts. Any other is called flat, and can be tilted, puckered or even three-dimensional. Either may be a saddle. One under which a bond of the slab has parted counts apart, as reacted. Reactions, alloying and defects weren't searched for. But for their difference, the energies are of the lower of flat and heaped, and a positive binding is a gain.", "known_errors": "This method missed our own marks against measurements. In r²SCAN+rVV10, dimers' binding on metals had a median error of 47% (0.09 eV; always guessing the measured median gives 34%), too strong in 6 of 14, with the right sign in 10 of 11 changes over 0.1 eV. Lone atoms' binding, nearly all on metals, had a median error of 26% (0.53 eV; always guessing the measured median gives 15%), too strong in 21 of 26, with the right sign in 48 of 62 changes over 0.1 eV. Whether the flat cluster of six is the lower gave the observed wetting in 50 of 59 pairs, and wrongly said 'wets' in 9 and 'does not wet' in 0, while guessing that metals alone are wetted gets 50. No nitride, silica or passivated face was among these. A search of twice the effort from another seed, on 25 random pairs of this sort, ended over 0.1 eV lower for 8 of 129 structures and as much higher for 1 (by at most 1.2 eV, or 11% of that one's binding against free atoms). It found 6 forms that the first hadn't, and missed 3. With a denser mesh (and a metal one layer thicker) or a wider sheet, the binding per atom of 12 clusters of four against free atoms moved by at most 0.09 eV (2%). Heaped less flat moved by at most 0.11 eV (10% of its mean size), but for one case whose new search missed the lowest heap, by 2.0 eV.", "energies_eV": {"heaped less flat, for the whole cluster (positive if flat is lower)": {"r²SCAN+rVV10": -0.78, "PBEsol": -0.92, "rev-vdW-DF2": -0.81, "HSE06+D3(BJ)": -0.68}, "binding per atom, against lone adatoms": {"r²SCAN+rVV10": 1.32, "PBEsol": 1.49, "rev-vdW-DF2": 1.43, "HSE06+D3(BJ)": 1.33}, "binding of the last atom, against a lone adatom": {"r²SCAN+rVV10": 1.84, "PBEsol": 2.25, "rev-vdW-DF2": 2.05}, "binding per atom, against free atoms": {"r²SCAN+rVV10": 2.28, "PBEsol": 2.59, "rev-vdW-DF2": 2.5, "HSE06+D3(BJ)": 2.5}, "binding against two clusters, of 2 and 2 atoms": {"r²SCAN+rVV10": 1.85, "PBEsol": 2.13, "rev-vdW-DF2": 1.84, "HSE06+D3(BJ)": 1.89}}, "agreement_on_the_sign": {"heaped less flat, for the whole cluster (positive if flat is lower)": "all 4 methods agree", "binding per atom, against lone adatoms": "all 3 methods agree"}, "structures_in_r²SCAN+rVV10": {"surface_cell_ang": [[11.87, 0.0], [-4.94, 11.03]], "flat": {"shape": "planar", "raised_atoms": 0, "distances_between_neighbours_ang": [2.9, 2.93, 2.99, 3.0], "each_atom's_nearest_in_the_slab_ang": ["O 3.06, O 3.29, Hf 3.32, Hf 3.36", "O 2.20", "Hf 3.21", "O 3.13, O 3.35"], "heights_over_the_clean_slab's_highest_atom_but_H_ang": [1.66, 2.08, 2.12, 2.18], "largest_move_of_a_slab_atom_but_H_ang": 0.24, "bader_charge_e": 0.22, "atoms'_Hirshfeld_moments_muB": [0.0, 0.0, 0.0, 0.0], "moment_of_the_cell_muB": 0.0, "highest_filled_and_lowest_empty_level_on_the_mesh_from_the_vacuum_eV": [-4.81, -3.68], "binding_within_the_cluster_lifted_off_and_frozen_eV": 6.16, "binding_of_that_frozen_cluster_to_the_slab_eV": 2.17, "distance_to_its_periodic_image_ang": 7.8, "atoms_from_its_middle_ang": ["Bi 2.03 -0.12 -0.35", "Bi 0.11 2.12 0.07", "Bi -2.08 0.06 0.11", "Bi -0.06 -2.06 0.17"], "nearest_slab_atoms_ang": ["O 0.03 2.97 -1.96", "O 3.07 -1.75 -2.73", "O -0.60 -4.25 -1.99", "Hf -2.09 -0.03 -3.10", "O 2.99 2.19 -2.48", "Hf 4.15 0.24 -2.88", "O -3.30 -1.64 -2.50", "O -0.87 -1.79 -3.07", "Hf 1.08 -1.23 -3.38"]}, "heaped": {"shape": "three-dimensional", "raised_atoms": 1, "distances_between_neighbours_ang": [2.98, 2.98, 3.0, 3.0, 3.03, 3.05], "each_atom's_nearest_in_the_slab_ang": ["O 3.38", "O 5.42", "O 3.23", "O 2.94"], "heights_over_the_clean_slab's_highest_atom_but_H_ang": [1.9, 4.45, 2.47, 1.89], "largest_move_of_a_slab_atom_but_H_ang": 0.24, "bader_charge_e": 0.19, "atoms'_Hirshfeld_moments_muB": [0.0, 0.0, 0.0, 0.0], "moment_of_the_cell_muB": 0.0, "highest_filled_and_lowest_empty_level_on_the_mesh_from_the_vacuum_eV": [-5.27, -2.65], "binding_within_the_cluster_lifted_off_and_frozen_eV": 7.81, "binding_of_that_frozen_cluster_to_the_slab_eV": 1.29, "distance_to_its_periodic_image_ang": 9.2, "atoms_from_its_middle_ang": ["Bi -0.50 1.59 -0.78", "Bi -0.41 0.05 1.77", "Bi 1.81 -0.22 -0.20", "Bi -0.91 -1.43 -0.79"], "nearest_slab_atoms_ang": ["O -2.58 -2.96 -2.66", "O 3.69 0.70 -2.66", "O 1.07 -0.34 -3.42", "O 1.01 3.49 -3.13"]}}, "states_in_HSE06+D3(BJ)": {"flat": {"moment_of_the_cell_muB": 0.0, "highest_filled_and_lowest_empty_level_on_the_mesh_from_the_vacuum_eV": [-4.97, -3.47]}, "heaped": {"moment_of_the_cell_muB": 0.0, "highest_filled_and_lowest_empty_level_on_the_mesh_from_the_vacuum_eV": [-5.46, -2.43]}, "clean slab": {"band_edges_from_the_vacuum_on_a_2x2_mesh_through_Gamma_eV": [-7.52, -1.91]}, "D3's_part_of_heaped_less_flat_which_can_jump_with_coordination_eV": 0.37}, "lone_adatom": {"binding_against_the_free_atom_eV": {"r²SCAN+rVV10": 0.96, "PBEsol": 1.1, "rev-vdW-DF2": 1.07, "HSE06+D3(BJ)": 1.17}, "in_r²SCAN+rVV10": {"each_atom's_nearest_in_the_slab_ang": ["O 2.22"], "heights_over_the_clean_slab's_highest_atom_but_H_ang": [1.43], "largest_move_of_a_slab_atom_but_H_ang": 0.37, "bader_charge_e": 0.14, "atoms'_Hirshfeld_moments_muB": [0.8], "moment_of_the_cell_muB": 1.0, "highest_filled_and_lowest_empty_level_on_the_mesh_from_the_vacuum_eV": [-4.63, -3.44]}}, "free_atom's_unpaired_electrons": {"r²SCAN+rVV10": 3.0, "PBEsol": 3.0, "rev-vdW-DF2": 3.0, "HSE06+D3(BJ)": 3.0}, "clean_slab_in_r²SCAN+rVV10": {"band_edges_from_the_vacuum_on_a_2x2_mesh_through_Gamma_eV": [-6.84, -2.35]}, "other_runs": "Those of the lone adatom, the clean slab and the other references are in this pair's record of two atoms, and each smaller cluster's in its own.", "run_times": ["relaxations with a learned potential, and not DFT, 5 runs (112 atoms): 1 to 18 s each on one shared H100.", "search for a cluster's structures on the learned potential PET-MAD-S v1.6.0 (112 atoms): 540 s on 8 vCPUs (Intel Xeon).", "search for a cluster's structures on the learned potential PET-OMat-S v1.0.0 (112 atoms): 486 s on 8 vCPUs (Intel Xeon).", "r²SCAN+rVV10 points of a first look at a cluster, in the DFT code, 8 runs (112 atoms): 197 to 379 s each on 8 vCPUs (AMD EPYC, AMD EPYC 9755, Intel Xeon).", "r²SCAN+rVV10 points of a first look at a cluster (first steps chosen on PET-MAD-S v1.6.0, corrected to them), in the DFT code, 6 runs (112 atoms): 348 to 836 s each on 8 vCPUs (AMD EPYC, Intel Xeon).", "r²SCAN+rVV10 points of a first look at a cluster (first steps chosen on PET-OMat-S v1.0.0, corrected to them), in the DFT code, 4 runs (112 atoms): 202 to 638 s each on 8 vCPUs (AMD EPYC, AMD EPYC 9755, Intel Xeon).", "r²SCAN+rVV10 points that relax a cluster, in the DFT code, 3 runs (112 atoms): 107 to 192 s each on 8 vCPUs (AMD EPYC, Intel Xeon).", "r²SCAN+rVV10 points that relax a cluster (first steps chosen on PET-OMat-S v1.0.0, corrected to them), in the DFT code, 4 runs (112 atoms): 121 to 414 s each on 8 vCPUs (AMD EPYC, AMD EPYC 9755, Intel Xeon).", "r²SCAN+rVV10 points that relax a cluster (first steps chosen on PET-MAD-S v1.6.0, corrected to them), in the DFT code (112 atoms): 138 s on 8 vCPUs (AMD EPYC).", "r²SCAN+rVV10 points that relax a cluster, with the search for lower states, in the DFT code (112 atoms): 1,579 s on 16 vCPUs (AMD EPYC 9755).", "r²SCAN+rVV10 points that relax a cluster, with the search for lower states (first steps chosen on PET-OMat-S v1.0.0, corrected to them), in the DFT code, 2 runs (112 atoms): 1,663 to 1,858 s each on 16 vCPUs (Intel Xeon).", "r²SCAN+rVV10 points that relax a cluster, with the search for lower states (first steps chosen on PET-MAD-S v1.6.0, corrected to them), in the DFT code (112 atoms): 1,671 s on 16 vCPUs (AMD EPYC 9755).", "PBEsol points that relax a cluster, with the search for lower states (first steps chosen on PET-OMat-S v1.0.0, corrected to them), in the DFT code, 2 runs (112 atoms): 312 to 400 s each on 16 vCPUs (AMD EPYC, Intel Xeon).", "rev-vdW-DF2 points that relax a cluster, with the search for lower states (first steps chosen on PET-OMat-S v1.0.0, corrected to them), in the DFT code, 2 runs (112 atoms): 256 to 339 s each on 16 vCPUs (AMD EPYC).", "HSE06+D3(BJ) single point, with no result as it ran out of memory, 2 runs: 2,313 to 3,902 s each on 32 vCPUs (AMD EPYC, AMD EPYC 9755).", "HSE06+D3(BJ) single point of a cluster on its slab, with the search for lower states, in the DFT code, 2 runs (112 atoms): 1,515 to 1,802 s each on 60 vCPUs (AMD EPYC).", "r²SCAN+rVV10 single points of a cluster lifted off its slab, with the search for lower states, in the DFT code, 2 runs (4 atoms): 179 to 545 s each on 8 vCPUs (AMD EPYC 9755, Intel Xeon)."]}